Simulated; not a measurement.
{"series": "Wet etching by peracetic acid with HF, as an oxidant, with 3 further water molecules: SiH₂(OH) bound to a dopant", "what_changes": "the group that leaves", "about": "These values are gathered from the members' own records, and the series may have further members that aren't given here. A pair of members is compared in the methods that have both. The methods disagree on it if two put it in opposite orders, each by more than any stated margin, and it's otherwise too close to tell if one is within that margin. Signs are counted likewise. A percentage is null where the mean size is within the margin. Agreement between methods doesn't show that they're right.", "quantities": [{"quantity": "the free-energy barrier at 25 °C, in kJ/mol, as the largest rise from the separate reactants, their complex or an intermediate", "methods_and_checks": ["Each cluster is a free molecule, whose name gives the bond that breaks after a dash, or as atoms 1 and 2 of its SMILES, and one step's rate isn't a film's etch rate. The functionals' values are def2-TZVPD single points by PySCF 2.15.1, in SMD water unless another continuum is named, on B3LYP-D4's structures, which a learned potential proposed, and with B3LYP-D4's vibrations. Any CCSD(T) is Psi4 1.11's DLPNO, with MP2's correction to the basis limit and ωB97M-V's solvation. The separate reactants are the cluster alone, and the etchant with its waters, each at 1 mol/L but for water, which is pure. Every method's barrier is along the path whose top is the lowest found by ωB97M-V, though it may start from a minimum beside that path, and every method's highest free energy is on that same path, which needn't be the lowest by the other methods. These calculations missed their check against measurements. ωB97M-V's barriers are 13 kJ/mol (17%) off on average for molecules in water, and order 49 of 53 clearly different pairs rightly, but its differences are about as far off as the measured ones are large. Against films' etch rates it's 27 kJ/mol (30%) off for Si, Ge and their compounds, and 44 (54%) too low for metals' oxides. It orders only 24 of 35 clear pairs of films rightly, and wrongly makes nitride faster than silica in dilute HF, and Ge slower than Si in H₂O₂.", "In our oxidations by peroxides, ωB97M-V is on average 14 kJ/mol (about 12% of the barrier) above CCSD(T) at 100 highest saddles whose O–O is over 1.7 Å, by up to 49, but on average level with it at 292 shorter ones. So a barrier with a long O–O is probably too high, and its choice between two mechanisms with unlike O–O lengths is unreliable.", "The products' complex is the lowest oxidised form that was found, which may lie further steps beyond the last saddle.", "The etchant's parts start together, and the cost of bringing them together from a dilute bath is left out."], "members": [{"member": "SiH₂(OH)–SiH₃", "note": "Oxidation in several steps. Its zero leaves out the coming together of C₂H₄O₃ and HF from a dilute bath, whose free energy is +7 kJ/mol by ωB97M-V at 1 mol/L, from three waters round each.", "ωB97M-V": 85.7, "PBE0-D3(BJ)": 71.2, "r²SCAN-D4": 55.9, "LC-ωPBE-D3(BJ)": 98.9, "ωB97M-V in C-PCM": 90.3}, {"member": "SiH₂(OH)–BH₃⁻", "note": "Oxidation in one step. Its zero leaves out the coming together of C₂H₄O₃ and HF from a dilute bath, whose free energy is +7 kJ/mol by ωB97M-V at 1 mol/L, from three waters round each. Its record lists a doubt.", "ωB97M-V": 99.3, "PBE0-D3(BJ)": 80.1, "r²SCAN-D4": 44.6, "LC-ωPBE-D3(BJ)": 120.2, "ωB97M-V in C-PCM": 94.1}, {"member": "SiH₂(OH)–PH₂", "note": "Oxidation in several steps. Its zero leaves out the coming together of C₂H₄O₃ and HF from a dilute bath, whose free energy is +7 kJ/mol by ωB97M-V at 1 mol/L, from three waters round each. Its record lists a doubt.", "ωB97M-V": 89.7, "LC-ωPBE-D3(BJ)": 100.9, "ωB97M-V in C-PCM": 95.8}, {"member": "SiH₂(OH)–AsH₂", "note": "Oxidation in several steps. Its zero leaves out the coming together of C₂H₄O₃ and HF from a dilute bath, whose free energy is +7 kJ/mol by ωB97M-V at 1 mol/L, from three waters round each.", "ωB97M-V": 87.8, "PBE0-D3(BJ)": 71.3, "LC-ωPBE-D3(BJ)": 98.0, "ωB97M-V in C-PCM": 87.2}, {"member": "SiH₂(OH)–SbH₂", "note": "Oxidation in one step. Its zero leaves out the coming together of C₂H₄O₃ and HF from a dilute bath, whose free energy is +7 kJ/mol by ωB97M-V at 1 mol/L, from three waters round each.", "ωB97M-V": 76.4, "PBE0-D3(BJ)": 67.6, "LC-ωPBE-D3(BJ)": 73.2, "ωB97M-V in C-PCM": 81.6}]}, {"quantity": "the path's highest free energy above the separate reactants at 25 °C, in kJ/mol", "methods_and_checks": ["Each cluster is a free molecule, whose name gives the bond that breaks after a dash, or as atoms 1 and 2 of its SMILES, and one step's rate isn't a film's etch rate. The functionals' values are def2-TZVPD single points by PySCF 2.15.1, in SMD water unless another continuum is named, on B3LYP-D4's structures, which a learned potential proposed, and with B3LYP-D4's vibrations. Any CCSD(T) is Psi4 1.11's DLPNO, with MP2's correction to the basis limit and ωB97M-V's solvation. The separate reactants are the cluster alone, and the etchant with its waters, each at 1 mol/L but for water, which is pure. Every method's barrier is along the path whose top is the lowest found by ωB97M-V, though it may start from a minimum beside that path, and every method's highest free energy is on that same path, which needn't be the lowest by the other methods. These calculations missed their check against measurements. ωB97M-V's barriers are 13 kJ/mol (17%) off on average for molecules in water, and order 49 of 53 clearly different pairs rightly, but its differences are about as far off as the measured ones are large. Against films' etch rates it's 27 kJ/mol (30%) off for Si, Ge and their compounds, and 44 (54%) too low for metals' oxides. It orders only 24 of 35 clear pairs of films rightly, and wrongly makes nitride faster than silica in dilute HF, and Ge slower than Si in H₂O₂.", "In our oxidations by peroxides, ωB97M-V is on average 14 kJ/mol (about 12% of the barrier) above CCSD(T) at 100 highest saddles whose O–O is over 1.7 Å, by up to 49, but on average level with it at 292 shorter ones. So a barrier with a long O–O is probably too high, and its choice between two mechanisms with unlike O–O lengths is unreliable.", "The products' complex is the lowest oxidised form that was found, which may lie further steps beyond the last saddle.", "The etchant's parts start together, and the cost of bringing them together from a dilute bath is left out."], "members": [{"member": "SiH₂(OH)–SiH₃", "ωB97M-V": 85.7, "PBE0-D3(BJ)": 71.2, "r²SCAN-D4": 55.9, "LC-ωPBE-D3(BJ)": 98.9, "ωB97M-V in C-PCM": 90.3}, {"member": "SiH₂(OH)–BH₃⁻", "ωB97M-V": 99.3, "PBE0-D3(BJ)": 80.1, "r²SCAN-D4": 44.6, "LC-ωPBE-D3(BJ)": 120.2, "ωB97M-V in C-PCM": 94.1}, {"member": "SiH₂(OH)–PH₂", "ωB97M-V": 89.7, "LC-ωPBE-D3(BJ)": 100.9, "ωB97M-V in C-PCM": 95.8}, {"member": "SiH₂(OH)–AsH₂", "ωB97M-V": 87.8, "PBE0-D3(BJ)": 71.3, "LC-ωPBE-D3(BJ)": 98.0, "ωB97M-V in C-PCM": 87.2}, {"member": "SiH₂(OH)–SbH₂", "ωB97M-V": 76.4, "PBE0-D3(BJ)": 67.6, "LC-ωPBE-D3(BJ)": 73.2, "ωB97M-V in C-PCM": 81.6}]}]}